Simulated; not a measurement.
{"formula": "BaPd6O12", "space_group": "C2/m", "property": "Bader charges", "method": {"name": "r²SCAN, with Bader's analysis of the density", "program": "our DFT code", "known_error": "In our tests on over 100 crystals, our DFT code's and VASP's mean charges of an element differed by 0.01 e in the median, and by about 0.3 e at most, in perchlorates, where our DFT code's match a calculation with all the electrons."}, "notes": ["Sites are numbered by element in the order of the structure's list, and are given only where an element's atoms differ by 0.05 e or more.", "A Bader charge is not an oxidation state: in a salt it's usually smaller, and in an alloy it also counts how the atoms share the space.", "Our own script averages the atoms' charges, and gives any maximum of the density on a bond between two like atoms of a non-metal or metalloid to those atoms.", "Electrons between the atoms, as in an electride, count as an atom's unless the density has a maximum there.", "The remaining notes are on the crystal's structure and ground state.", "Without a U, r²SCAN can turn an insulating oxide or halide with moments into a metal.", "r²SCAN can give a metal moments that are too large, or that the real one lacks, and can choose the wrong order."], "caution": "The crystal's structure or ground state is in some doubt; see the notes after the results.", "structure": {"cell": {"a": 13.909, "b": 9.345, "c": 9.644, "beta": 131.49}, "sites": [["Ba", "4g", 0, 0.2165, 0], ["Pd", "4i", 0.1622, 0, 0.8166], ["Pd", "4i", 0.3588, 0, 0.5336], ["Pd", "8j", 0.1432, 0.1659, 0.4695], ["Pd", "8j", 0.1626, 0.3341, 0.8177], ["O", "4i", 0.1258, 0, 0.5806], ["O", "4i", 0.1616, 0, 0.345], ["O", "4i", 0.205, 0, 0.0651], ["O", "4i", 0.4534, 0, 0.2536], ["O", "8j", 0.0449, 0.1669, 0.745], ["O", "8j", 0.1314, 0.3334, 0.5855], ["O", "8j", 0.1614, 0.3308, 0.3476], ["O", "8j", 0.2109, 0.3328, 0.0727]], "relaxed_in": "r²SCAN", "starting_structure": "a guess, made by putting other elements into another crystal's structure, and relaxing or resizing it with learned potentials"}, "values": {"mean_charges_e": {"Ba": 1.69, "Pd": 1.44, "O": -0.86}, "charges_of_unlike_sites_e": {"O1": -0.82, "O2": -0.9, "O3": -0.89, "O4": -0.82, "O5": -0.86, "O6": -0.82, "O7": -0.89, "O8": -0.88}, "mean_basin_volumes_Å3": {"Ba": 25.3, "Pd": 11.4, "O": 11.6}}, "ground_state": {"method": "r²SCAN", "program": "our DFT code", "energy_above_hull_meV_per_atom": 3, "magnetic_order": "ferromagnetic", "kind_of_order_is_decided_in_this_method": false}, "notes_on_the_results": {"notes": ["The remaining notes are on the crystal's structure and ground state.", "The magnetic order is undecided, since the lowest states are too close to rank with confidence.", "The ground state's Fermi level lies about 0.4 eV above a gap of about 0.4 eV, with 4 electrons between them for every 38 atoms."]}, "run_times": {"this_property": ["Our DFT code, r²SCAN single point with Bader charges (38 atoms, 6×6×6 k-mesh, spin-polarised): 3.3 min on 16 vCPUs (AMD EPYC)."]}}